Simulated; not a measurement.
{"property": "nucleation of a metal on a surface: a small cluster, flat against heaped", "metal": "Ru", "atoms": 4, "substrate": "graphene", "series": ["Ru clusters on graphene, by the number of atoms", "Clusters of 4 atoms on graphene, by the metal", "Clusters of 4 Ru atoms, by the substrate"], "slab": "It's one free-standing layer. Its cell has 50 atoms.", "method": "Plane-wave PAW DFT, with a dipole correction, a 4×4 k-mesh and 0.05 eV of Gaussian smearing, from which the energies are extrapolated to none. r²SCAN+rVV10 (cutoff 450 eV) chose the structures. PBEsol (420 eV) and rev-vdW-DF2 (420 eV) relaxed those again wherever they give a value, with no wider search. Each of these has its own lattice constant. In the DFT code each final energy had a search for lower electronic states with collinear spins, which doesn't try every magnetic order. There is no spin–orbit, zero-point or thermal term, and no vibrations were calculated. The free atom is in each method's lowest state, which needn't be the real atom's.", "search": "The learned potentials PET-MAD-S v1.6.0 and PET-OMat-S v1.0.0 (with D3) and a third one relaxed 470 random, grown and altered starts, and any that split or came within 4.3 Å of its periodic image was dropped. r²SCAN+rVV10 at 450 eV on a 2×2 k-mesh shifted off Γ began to relax 18 of their low structures, and went on with 5, of which 2 had the full settings. A potential also chose some of the relaxations' steps, but every structure here ends on DFT's own forces (at most 0.06 eV/Å, or 0.08 in the other relaxed methods).", "definitions": "A cluster is heaped if an atom sits on top of others, or stands over 1.2 Å above one and clearly further from the slab, so an upright one counts. Any other is called flat, and can be tilted, puckered or even three-dimensional. Either may be a saddle. One under which a bond of the slab has parted counts apart, as reacted. Reactions, alloying and defects weren't searched for. But for their difference, the energies are of the lower of flat and heaped, and a positive binding is a gain.", "known_errors": "This method missed our own marks against measurements. In r²SCAN+rVV10, dimers' binding on metals had a median error of 47% (0.09 eV; always guessing the measured median gives 34%), too strong in 6 of 14, with the right sign in 10 of 11 changes over 0.1 eV. Lone atoms' binding, nearly all on metals, had a median error of 26% (0.53 eV; always guessing the measured median gives 15%), too strong in 21 of 26, with the right sign in 48 of 62 changes over 0.1 eV. Whether the flat cluster of six is the lower gave the observed wetting in 50 of 59 pairs, and wrongly said 'wets' in 9 and 'does not wet' in 0, while guessing that metals alone are wetted gets 50. No nitride, silica or passivated face was among these. A search of twice the effort from another seed, on 25 random pairs of this sort, ended over 0.1 eV lower for 8 of 129 structures and as much higher for 1 (by at most 1.2 eV, or 11% of that one's binding against free atoms). It found 6 forms that the first hadn't, and missed 3. With a denser mesh (and a metal one layer thicker) or a wider sheet, the binding per atom of 12 clusters of four against free atoms moved by at most 0.09 eV (2%). Heaped less flat moved by at most 0.11 eV (10% of its mean size), but for one case whose new search missed the lowest heap, by 2.0 eV.", "energies_eV": {"heaped less flat, for the whole cluster (positive if flat is lower)": {"r²SCAN+rVV10": -0.55, "PBEsol": -0.17, "rev-vdW-DF2": -0.15}, "binding per atom, against lone adatoms": {"r²SCAN+rVV10": 1.73, "PBEsol": 1.79, "rev-vdW-DF2": 1.85}, "binding of the last atom, against a lone adatom": {"r²SCAN+rVV10": 2.96, "PBEsol": 2.68, "rev-vdW-DF2": 2.81}, "energy per atom over the bulk metal": {"r²SCAN+rVV10": 3.53, "PBEsol": 3.65, "rev-vdW-DF2": 3.48}, "binding per atom, against free atoms": {"r²SCAN+rVV10": 3.14, "PBEsol": 4.12, "rev-vdW-DF2": 3.68}, "binding against two clusters, of 2 and 2 atoms": {"r²SCAN+rVV10": 3.64, "PBEsol": 4.05, "rev-vdW-DF2": 3.84}}, "agreement_on_the_sign": {"heaped less flat, for the whole cluster (positive if flat is lower)": "all 3 methods agree", "binding per atom, against lone adatoms": "all 3 methods agree"}, "structures_in_r²SCAN+rVV10": {"surface_cell_ang": [[12.27, 0.0], [6.14, 10.63]], "flat": {"shape": "planar", "raised_atoms": 0, "distances_between_neighbours_ang": [2.25, 2.25, 2.3, 2.3, 3.22, 3.22], "each_atom's_nearest_in_the_slab_ang": ["C 2.17", "C 2.17", "C 2.17", "C 2.17"], "heights_over_the_clean_slab's_highest_atom_but_H_ang": [2.15, 2.15, 2.15, 2.15], "largest_move_of_a_slab_atom_but_H_ang": 0.27, "bader_charge_e": 0.8, "atoms'_Hirshfeld_moments_muB": [-0.4, -1.1, 0.4, 1.1], "moment_of_the_cell_muB": 0.0, "work_function_eV": 4.28, "binding_within_the_cluster_lifted_off_and_frozen_eV": 10.29, "binding_of_that_frozen_cluster_to_the_slab_eV": 1.7, "distance_to_its_periodic_image_ang": 9.2, "atoms_from_its_middle_ang": ["Ru -0.38 1.56 0.00", "Ru -1.55 -0.42 0.00", "Ru 0.38 -1.56 0.00", "Ru 1.55 0.42 0.00"], "nearest_slab_atoms_ang": ["C -1.82 -0.36 -2.15", "C 1.83 0.36 -2.15", "C -0.60 1.76 -2.16", "C 0.60 -1.76 -2.15", "C -0.63 -2.51 -2.20", "C 0.63 2.50 -2.20", "C -1.85 -1.80 -2.20", "C 1.86 1.80 -2.20", "C -3.08 0.35 -2.09", "C 3.08 -0.35 -2.09", "C 0.60 -0.35 -2.42", "C -0.60 0.35 -2.42", "C -1.84 2.49 -2.10", "C 1.85 -2.49 -2.10", "C 0.62 3.91 -2.18", "C -0.61 -3.92 -2.18", "C -3.08 -2.49 -2.18", "C 3.08 2.49 -2.18", "C -3.07 1.77 -2.08", "C 3.07 -1.78 -2.08"]}, "heaped": {"shape": "three-dimensional", "raised_atoms": 2, "distances_between_neighbours_ang": [2.2, 2.45, 2.46, 2.52, 2.52, 2.55], "each_atom's_nearest_in_the_slab_ang": ["C 3.92", "C 2.11, C 2.22, C 2.22, C 2.41, C 2.41", "C 2.12", "C 3.92"], "heights_over_the_clean_slab's_highest_atom_but_H_ang": [3.64, 1.63, 2.01, 3.64], "largest_move_of_a_slab_atom_but_H_ang": 0.27, "bader_charge_e": 0.58, "atoms'_Hirshfeld_moments_muB": [1.8, 0.0, 0.2, 1.8], "moment_of_the_cell_muB": 4.0, "work_function_eV": 3.87, "binding_within_the_cluster_lifted_off_and_frozen_eV": 9.91, "binding_of_that_frozen_cluster_to_the_slab_eV": 2.63, "distance_to_its_periodic_image_ang": 10.1, "atoms_from_its_middle_ang": ["Ru 0.46 -1.01 0.91", "Ru -1.00 -0.57 -1.10", "Ru 1.18 0.68 -0.72", "Ru -0.65 0.90 0.91"], "nearest_slab_atoms_ang": ["C -0.20 -0.11 -3.00", "C 1.04 0.60 -2.83", "C -1.43 0.61 -2.92", "C -0.19 -1.54 -2.92", "C -2.66 -0.11 -2.78", "C -1.42 -2.25 -2.78", "C 2.27 -0.12 -2.76", "C 1.03 2.03 -2.76", "C -2.66 -1.53 -2.74", "C 3.50 0.60 -2.67", "C 2.26 2.73 -2.67", "C 1.05 -2.25 -2.87", "C -1.43 2.04 -2.87", "C 2.27 -1.54 -2.81", "C -0.20 2.74 -2.81", "C 3.50 2.02 -2.65"]}}, "lone_adatom": {"binding_against_the_free_atom_eV": {"r²SCAN+rVV10": 1.4, "PBEsol": 2.33, "rev-vdW-DF2": 1.83}, "in_r²SCAN+rVV10": {"each_atom's_nearest_in_the_slab_ang": ["C 2.25, C 2.25, C 2.25, C 2.25, C 2.25, C 2.25"], "heights_over_the_clean_slab's_highest_atom_but_H_ang": [1.74], "largest_move_of_a_slab_atom_but_H_ang": 0.02, "bader_charge_e": 0.46, "atoms'_Hirshfeld_moments_muB": [1.7], "moment_of_the_cell_muB": 2.0, "work_function_eV": 3.71}}, "free_atom's_unpaired_electrons": {"r²SCAN+rVV10": 4.0, "PBEsol": 4.0, "rev-vdW-DF2": 4.0}, "bulk_metal_cohesive_energy_eV": {"r²SCAN+rVV10": 6.67, "PBEsol": 7.77, "rev-vdW-DF2": 7.16}, "clean_slab_in_r²SCAN+rVV10": {"work_function_eV": 4.27}, "other_runs": "Those of the lone adatom, the clean slab and the other references are in this pair's record of two atoms, and each smaller cluster's in its own.", "run_times": ["relaxations with a learned potential, and not DFT, 5 runs (54 atoms): 1 to 17 s each on one shared H100.", "search for a cluster's structures on the learned potential PET-MAD-S v1.6.0 (54 atoms): 335 s on 8 vCPUs (AMD EPYC).", "search for a cluster's structures on the learned potential PET-OMat-S v1.0.0 (54 atoms): 209 s on 8 vCPUs (Intel Xeon).", "r²SCAN+rVV10 points of a first look at a cluster, in the DFT code, 8 runs (54 atoms): 127 to 233 s each on 8 vCPUs (AMD EPYC).", "r²SCAN+rVV10 points of a first look at a cluster (first steps chosen on PET-OMat-S v1.0.0, corrected to them), in the DFT code, 6 runs (54 atoms): 167 to 244 s each on 8 vCPUs (AMD EPYC).", "r²SCAN+rVV10 points of a first look at a cluster (first steps chosen on PET-MAD-S v1.6.0, corrected to them), in the DFT code, 4 runs (54 atoms): 173 to 494 s each on 8 vCPUs (AMD EPYC, Intel Xeon).", "r²SCAN+rVV10 points that relax a cluster (first steps chosen on PET-MAD-S v1.6.0, corrected to them), in the DFT code, 2 runs (54 atoms): 47 to 198 s each on 8 vCPUs (AMD EPYC).", "r²SCAN+rVV10 points that relax a cluster (first steps chosen on PET-OMat-S v1.0.0, corrected to them), in the DFT code (54 atoms): 170 s on 8 vCPUs (AMD EPYC).", "r²SCAN+rVV10 points that relax a cluster, in the DFT code, 2 runs (54 atoms): 66 to 118 s each on 8 vCPUs (AMD EPYC).", "r²SCAN+rVV10 points that relax a cluster, with the search for lower states (first steps chosen on PET-MAD-S v1.6.0, corrected to them), in the DFT code (54 atoms): 286 s on 16 vCPUs (AMD EPYC).", "r²SCAN+rVV10 points that relax a cluster, with the search for lower states, in the DFT code (54 atoms): 264 s on 16 vCPUs (AMD EPYC).", "PBEsol points that relax a cluster, with the search for lower states (first steps chosen on PET-MAD-S v1.6.0, corrected to them), in the DFT code (54 atoms): 192 s on 16 vCPUs (AMD EPYC).", "rev-vdW-DF2 points that relax a cluster, with the search for lower states (first steps chosen on PET-MAD-S v1.6.0, corrected to them), in the DFT code (54 atoms): 267 s on 16 vCPUs (AMD EPYC).", "r²SCAN+rVV10 single points of a cluster lifted off its slab, with the search for lower states, in the DFT code, 2 runs (4 atoms): 181 to 292 s each on 8 vCPUs (AMD EPYC).", "PBEsol points that relax a cluster, with the search for lower states, in the DFT code (54 atoms): 186 s on 16 vCPUs (AMD EPYC).", "rev-vdW-DF2 points that relax a cluster, with the search for lower states, in the DFT code (54 atoms): 169 s on 16 vCPUs (AMD EPYC)."]}